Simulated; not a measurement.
{"title": "Ordered monolayers of R–PO(OH)₂ (R = butyl) on bare Cu(100)", "method": "Plane-wave PAW DFT in VASP 6.6.1, at 0 K with no vibrations. rev-vdW-DF2 relaxed the structures, and r²SCAN+rVV10, optB88-vdW and BEEF-vdW are single points on those. The three vdW-DFs use VASP's recommended PAW datasets at 500 eV, and r²SCAN+rVV10 harder ones at 600 eV. The single points have real-space projectors, a dipole correction and on a metal a finer mesh of k-points than the relaxations. Smearing is Gaussian, of 0.15 eV on a metal and otherwise 0.03, and energies are extrapolated to none. At each density, rigid molecules with extended chains were packed from random starts, the learned potential PET-MAD-S with D3 relaxed and varied the best of those, and DFT relaxed the lowest few. The free molecule is the lowest of up to four conformers, with its chain extended.", "known_errors": "This kind of calculation missed our marks against measured monolayers, each of which was compared at its measured density, or else at the one with the lowest energy per molecule. For 33 layers the change of work function was off by 0.5 to 0.6 eV (69 to 87%, by the functional), mostly too negative, which is about as poor as guessing one value. Only 8 of those were measured from a clean face, and there rev-vdW-DF2 was off by 0.4 eV (56%). The tilts of 22 were off by 23° (109%), mostly too large. The thicknesses of 13 were off by 18%, and the densities of 18 by 19%, both mostly too small. The energies are unchecked. A second, harder search of 55 random layers found a packing over 0.1 eV lower for 3 of them, by up to 0.3 eV (16%). It moved their changes of work function, which depend strongly on the packing, by about 0.14 eV (12%) on average, and by up to 1.6 eV. Finer k-points moved 16 layers' energies by at most 0.02 eV (0.3% on average). The layer is a perfect crystal with at most three molecules in its cell, on a flat face. So small a cell can space the heads unevenly, which overstates a layer's crowding. A real layer has disordered chains, domains and pinholes, and may rebuild the face, as thiolates do on Cu, Ag and Au by binding adatoms. The search started from the stated form of the head, with acidic protons free to move, so another form may be lower. No barrier to forming the layer, or to its falling apart, was calculated. The energies leave out the entropy that a gas loses on binding, and any solvent, so they don't by themselves say which density forms. ", "face": {"name": "bare Cu(100)", "made": "The slab was cut from the bulk crystal, with 4 atomic layers. The lowest 2 are held at the bulk's places. It keeps the lattice constants of r²SCAN+rVV10, and was relaxed again in each layer's own cell."}, "molecule": {"formula": "C₄H₁₁O₃P", "smiles": "OP(=O)(O)CCCC", "R": "butyl"}, "equation": "R–PO(OH)₂ → RPO₃* + H₂", "notation": "* marks what is on the face, and a negative energy is downhill from the clean face and the gas. A tilt is from the face's normal, and the thickness runs from the clean face's highest atom to each molecule's highest, both other than H, and is averaged over the cell's molecules. The change of work function is that of the vacuum level over the face, against that under the slab.", "layers": [{"molecules_per_nm²": 5.26, "area_per_molecule_Å²": 19.0, "molecules_in_the_cell": 2, "k_points": "8×6", "energy_of_the_equation_per_molecule_eV": {"rev-vdW-DF2": -0.57, "r²SCAN+rVV10": -1.0, "optB88-vdW": -0.86, "BEEF-vdW": 0.12}, "energy_per_area_in_rev-vdW-DF2_eV_per_nm²": -3.0, "change_of_work_function_eV": {"rev-vdW-DF2": 0.38, "r²SCAN+rVV10": 0.5, "optB88-vdW": 0.44, "BEEF-vdW": 0.62}, "work_function_of_the_clean_slab_eV": {"rev-vdW-DF2": 4.81, "r²SCAN+rVV10": 4.66, "optB88-vdW": 4.83, "BEEF-vdW": 4.74}, "tilt_of_each_tail_degrees": [36, 36], "thickness_Å": 7.0, "gauche_bonds_within_the_cell's_tails": 0, "each_molecule's_bonds_to_the_face_Å": ["O–Cu 1.97, O–Cu 1.99, O–Cu 2.05, O–Cu 2.07, O–Cu 2.17", "O–Cu 1.91, O–Cu 1.94, O–Cu 2.02, O–Cu 2.06"], "packings_relaxed_with_the_potential": 78, "DFT's_other_packings_above_it_eV_per_molecule": [0.0, 0.02]}, {"molecules_per_nm²": 4.51, "area_per_molecule_Å²": 22.2, "molecules_in_the_cell": 2, "k_points": "5×7", "energy_of_the_equation_per_molecule_eV": {"rev-vdW-DF2": -1.23, "r²SCAN+rVV10": -1.67, "optB88-vdW": -1.51, "BEEF-vdW": -0.71}, "energy_per_area_in_rev-vdW-DF2_eV_per_nm²": -5.6, "change_of_work_function_eV": {"rev-vdW-DF2": -0.04, "r²SCAN+rVV10": 0.06, "optB88-vdW": 0.02, "BEEF-vdW": 0.22}, "work_function_of_the_clean_slab_eV": {"rev-vdW-DF2": 4.81, "r²SCAN+rVV10": 4.65, "optB88-vdW": 4.83, "BEEF-vdW": 4.73}, "tilt_of_each_tail_degrees": [38, 45], "thickness_Å": 6.8, "gauche_bonds_within_the_cell's_tails": 0, "each_molecule's_bonds_to_the_face_Å": ["O–Cu 1.90, O–Cu 1.93, O–Cu 1.95, O–Cu 2.13", "O–Cu 1.90, O–Cu 1.94, O–Cu 1.95, O–Cu 2.06"], "packings_relaxed_with_the_potential": 80, "DFT's_other_packings_above_it_eV_per_molecule": [0.19, 0.19]}, {"molecules_per_nm²": 3.94, "area_per_molecule_Å²": 25.4, "molecules_in_the_cell": 1, "k_points": "8×9", "energy_of_the_equation_per_molecule_eV": {"rev-vdW-DF2": -1.54, "r²SCAN+rVV10": -1.98, "optB88-vdW": -1.82, "BEEF-vdW": -1.09}, "energy_per_area_in_rev-vdW-DF2_eV_per_nm²": -6.1, "change_of_work_function_eV": {"rev-vdW-DF2": -0.09, "r²SCAN+rVV10": -0.02, "optB88-vdW": -0.04, "BEEF-vdW": 0.16}, "work_function_of_the_clean_slab_eV": {"rev-vdW-DF2": 4.81, "r²SCAN+rVV10": 4.66, "optB88-vdW": 4.82, "BEEF-vdW": 4.73}, "tilt_of_each_tail_degrees": [49], "thickness_Å": 6.4, "gauche_bonds_within_the_cell's_tails": 0, "each_molecule's_bonds_to_the_face_Å": ["O–Cu 1.94, O–Cu 1.95, O–Cu 1.99, O–Cu 1.99"], "packings_relaxed_with_the_potential": 70, "DFT's_other_packings_above_it_eV_per_molecule": [0.07, 0.1]}], "between_the_densities": {"molecules_per_nm²_with_the_lowest_energy_per_molecule": {"rev-vdW-DF2": 3.94, "r²SCAN+rVV10": 3.94, "optB88-vdW": 3.94, "BEEF-vdW": 3.94}, "one_density_is_within_0.05_eV_of_the_lowest_in_every_method": true, "energy_of_each_added_molecule_eV": {"from 3.94 to 4.51 per nm²": {"rev-vdW-DF2": 0.9, "r²SCAN+rVV10": 0.5, "optB88-vdW": 0.6, "BEEF-vdW": 1.9}, "from 4.51 to 5.26 per nm²": {"rev-vdW-DF2": 3.4, "r²SCAN+rVV10": 3.0, "optB88-vdW": 3.0, "BEEF-vdW": 5.1}}, "note": "An added molecule's energy is a small difference between two layers, which magnifies their errors several times."}, "structure_of_one_layer": {"molecules_per_nm²": 3.94, "cell_Å": [[2.518, 5.035, 0.0], [-5.035, 0.0, 0.0], [0.0, 0.0, 30.0]], "atoms_Å": ["Cu -1.26 1.26 1.00 held", "Cu 0.00 2.52 2.78 held", "Cu 1.25 3.78 4.64", "Cu -0.03 -0.06 6.45", "Cu -1.26 3.78 1.00 held", "Cu -2.52 0.00 2.78 held", "Cu -1.24 1.26 4.63", "Cu -0.02 2.58 6.47", "Cu -3.78 1.26 1.00 held", "Cu -2.52 2.52 2.78 held", "Cu -1.26 3.77 4.64", "Cu -2.51 -0.01 6.44", "Cu 1.26 3.78 1.00 held", "Cu 0.00 0.00 2.78 held", "Cu -3.78 1.26 4.63", "Cu -2.51 2.53 6.44", "O -2.57 1.26 7.96", "P -3.96 1.26 8.73", "O -4.74 -0.03 8.36", "O -4.72 2.56 8.39", "C -3.54 1.22 10.48", "C -2.63 2.37 10.92", "C -2.18 2.19 12.38", "C -1.26 3.31 12.85", "H -3.05 0.24 10.63", "H -4.49 1.20 11.05", "H -3.16 3.33 10.80", "H -1.75 2.42 10.26", "H -3.07 2.14 13.03", "H -1.67 1.22 12.48", "H -0.35 3.38 12.22", "H -0.93 3.16 13.90", "H -1.76 4.29 12.80"]}, "run_times": ["rev-vdW-DF2 relaxation of a molecule in VASP, with the learned potential PET-MAD-S choosing the steps, 4 runs (19 atoms): 325 to 1,616 s each on 32 vCPUs (AMD EPYC).", "single points of a molecule in VASP, in rev-vdW-DF2, optB88-vdW, BEEF-vdW (19 atoms): 177 s on 32 vCPUs (Intel Xeon).", "single points of a molecule in VASP, in r²SCAN+rVV10 (19 atoms): 283 s on 32 vCPUs (AMD EPYC).", "rev-vdW-DF2 relaxation of a molecule in VASP, with the learned potential PET-MAD-S choosing the steps (2 atoms): 160 s on 8 vCPUs (AMD EPYC).", "single points of a molecule in VASP, in rev-vdW-DF2, optB88-vdW, BEEF-vdW (2 atoms): 206 s on 8 vCPUs (AMD EPYC).", "single points of a molecule in VASP, in r²SCAN+rVV10 (2 atoms): 183 s on 8 vCPUs (AMD EPYC).", "search over packings with the learned potential PET-MAD-S and D3, 2 runs (58 to 62 atoms): 379 to 505 s each on 32 vCPUs (AMD EPYC).", "rev-vdW-DF2 relaxation in VASP, with the learned potential PET-MAD-S choosing the steps, 6 runs (58 to 62 atoms): 773 to 2,581 s each on 32 vCPUs (AMD EPYC, Intel Xeon).", "rev-vdW-DF2 relaxation in VASP, with the learned potential PET-MAD-S choosing the steps, 9 runs (16 to 33 atoms): 529 to 1,514 s each on 16 vCPUs (AMD EPYC).", "single points in VASP, in rev-vdW-DF2, optB88-vdW, BEEF-vdW, 2 runs (58 to 62 atoms): 2,003 to 2,391 s each on 32 vCPUs (AMD EPYC).", "single points in VASP, in r²SCAN+rVV10, 6 runs (16 to 62 atoms): 610 to 2,223 s each on 32 vCPUs (AMD EPYC, Intel Xeon).", "single points in VASP, in rev-vdW-DF2, with spin, 2 runs (58 to 62 atoms): 358 to 683 s each on 32 vCPUs (AMD EPYC, Intel Xeon).", "single points in VASP, in rev-vdW-DF2, optB88-vdW, BEEF-vdW, 4 runs (16 to 33 atoms): 1,180 to 2,079 s each on 16 vCPUs (AMD EPYC).", "search over packings with the learned potential PET-MAD-S and D3 (33 atoms): 158 s on 16 vCPUs (Intel Xeon).", "single points in VASP, in rev-vdW-DF2, with spin (33 atoms): 457 s on 16 vCPUs (AMD EPYC)."]}